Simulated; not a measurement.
{"title": "Diffusion of Br through TaC, as an interstitial", "series": ["Br in conducting carbides, between the sites", "Light impurities in TaC, between the sites"], "method": "Plane-wave PAW DFT in VASP 6.6.1, in a neutral periodic cell of the ideal crystal, of fixed size, with no spin–orbit coupling. The supercells have no spin, though PBEsol tested the guest's main structures for a moment. The learned potentials PET-OMat-S 1.0 and PET-MAD-S 1.6 proposed structures and shaped the optimiser's steps, and give none of the values. r²SCAN relaxed them with quicker settings: a coarse 2×2×2 k-mesh, a smearing of 0.2 eV, a cutoff of 400 eV, and softer PAW datasets, some with fewer semicore shells. Those also gave the guest's force constants, by central differences with the host held still. Its final energies are single points at 500 eV, with the recommended or harder datasets, on a 5×5×5 mesh in the coarse mesh's density (Harris's energy), extrapolated from a smearing of 0.1 eV to none. For those each structure was given any symmetry that it had within 0.1 Å, and stretched to those datasets' lattice, which was relaxed at 800 eV. r²SCAN+rVV10, PBEsol and RPBE gave single points at those structures on the coarse mesh, stretched to each one's own lattice (for r²SCAN+rVV10 only to first order, by the pressure), and take r²SCAN's correction for the mesh and its force constants. Each relaxed its own gases and elements.", "search": "Between them the potentials found 40 forms and tried 255 paths. r²SCAN's runs on those that could matter numbered 45 for single points, 3 for relaxations and 2 for searches for saddles. Each new saddle that converged was followed down to its ends. Twenty random cases were searched again, harder and from another seed but with the same potentials. They gave no path that was over 0.02 eV (1%) lower. The guest may push out a host atom that stays near, but the crystal has no other defect. In a real film, grain boundaries are often much faster than the lattice.", "definitions": "A migration barrier is the highest saddle of the lowest path found on which the guest can travel without end in those directions, over its lowest form. Directions are on the conventional cell's three axes. The diffusivity is a lone interstitial's, from harmonic transition-state theory for each hop found, summed over the crystal's network of them. It counts only the guest's own vibrations, and leaves out the host's, tunnelling, recrossing, expansion, melting and changes of phase. The theory fails where a barrier is under a few kT, and an error of 0.1 eV is 0.75 decades at 400 °C. The activation energy and D₀ are those of the tangent to ln D against 1/kT. The permeability is the interstitials' steady flux times a film's thickness, with 1 bar of each named gas on one side and no guest on the other. It assumes a dilute solution, surfaces in equilibrium with the gases, and that no compound of the guest forms, so under a reactive gas it's only a coefficient, to be scaled down to the guest's real activity. A relaxation volume is the defect's swelling of the crystal at a fixed shape: the rise in the cell's pressure times its volume, over the bulk modulus for an even scaling of the perfect crystal. A free crystal's can differ much where the crystal is anisotropic or its atoms shift under pressure, and a small one even in sign. The strain energy is roughly what the even swelling would release, and hasn't been taken off.", "known_errors": "We found no sound measurement for this sort of guest and host, so these values are unchecked. In tests, a still finer mesh moved barriers by up to 0.04 eV (3%) in eight cases, harder datasets at 600 eV by up to 0.01 eV (1%) in six, and a self-consistent density by as much in five. The fine mesh's own correction can be 0.2 eV (about 10%), so the path that the coarse one chose may not be quite the lowest. The cell's size wasn't tested. Relaxation volumes come from the coarse mesh, and were up to 12% off for five interstitials, and probably about 20% for copper's vacancy, though one doubtful test gave 50%. A hop that seemed to lie well under the highest had only one single point, which can miss its top.", "doubts": ["Some of these results are doubtful; see the notes after them."], "host": {"name": "TaC", "structure": "rock salt", "space_group": "Fm-3m (225)", "r²SCAN lattice constants, Å": [4.467, 4.467, 4.467], "r²SCAN bulk modulus, under a uniform stretch with no relaxation, GPa": 339, "supercell": "128 sites, about 13 Å or more from their images", "formation energy, eV per atom": {"r²SCAN": -0.72, "r²SCAN+rVV10": -0.72, "PBEsol": -0.67, "RPBE": -0.64}, "r²SCAN mean Bader charges, e": {"Ta": 1.94, "C": -1.94}}, "traps": "In r²SCAN, the C vacancy binds this guest by 5.59 eV. In r²SCAN, the Ta vacancy binds this guest by 4.85 eV. That vacancy isn't a plain one: with the guest a host atom leaves its site. With vacancies in equilibrium, r²SCAN has at most about 10^-37 of the guests as interstitials at 400 °C. So a measured diffusivity would be that much lower, unless the guest moves faster with vacancies, which wasn't calculated. Such traps lower the effective diffusivity, but not the steady permeation by interstitials.", "values": {"migration barrier in all three dimensions, eV": {"static": {"r²SCAN": 4.6, "r²SCAN+rVV10": 4.62, "PBEsol": 4.37, "RPBE": 4.25}, "with zero-point energies": {"r²SCAN": 4.6, "r²SCAN+rVV10": 4.61, "PBEsol": 4.37, "RPBE": 4.25}}, "agreement": "r²SCAN, r²SCAN+rVV10, PBEsol and RPBE put the lowest static barrier from 4.25 to 4.62 eV, a spread of 8% of r²SCAN's value.", "diffusivity": {"log₁₀ D, with D in m²/s": {"100 °C": {"r²SCAN": -69.7, "r²SCAN+rVV10": -69.8, "PBEsol": -66.5, "RPBE": -64.9}, "400 °C": {"r²SCAN": -42.0, "r²SCAN+rVV10": -42.0, "PBEsol": -40.2, "RPBE": -39.3}, "800 °C": {"r²SCAN": -29.1, "r²SCAN+rVV10": -29.2, "PBEsol": -28.0, "RPBE": -27.5}}, "activation energy at 400 °C, eV": {"r²SCAN": 4.61, "r²SCAN+rVV10": 4.62, "PBEsol": 4.37, "RPBE": 4.25}, "log₁₀ D₀ at 400 °C, with D₀ in m²/s": {"r²SCAN": -7.5, "r²SCAN+rVV10": -7.5, "PBEsol": -7.5, "RPBE": -7.5}}, "log₁₀ of the permeability, in atoms m⁻¹ s⁻¹": {"under Br₂": {"100 °C": {"r²SCAN": -186.6, "r²SCAN+rVV10": -185.2, "PBEsol": -182.2, "RPBE": -184.7}, "400 °C": {"r²SCAN": -95.8, "r²SCAN+rVV10": -95.0, "PBEsol": -93.4, "RPBE": -94.7}, "800 °C": {"r²SCAN": -53.7, "r²SCAN+rVV10": -53.2, "PBEsol": -52.1, "RPBE": -53.0}}, "under HBr and H₂": {"100 °C": {"r²SCAN": -194.3, "r²SCAN+rVV10": -192.8, "PBEsol": -189.8, "RPBE": -191.5}, "400 °C": {"r²SCAN": -100.3, "r²SCAN+rVV10": -99.4, "PBEsol": -97.8, "RPBE": -98.7}, "800 °C": {"r²SCAN": -56.6, "r²SCAN+rVV10": -56.1, "PBEsol": -55.0, "RPBE": -55.6}}}}, "the lowest form, in r²SCAN": {"form": "The guest is on a site of C, 0.12 Å from its centre. Site with no atom of its own within 0.7 Å: C (3.3 Å from the guest). An atom of C (2.4 Å from the guest) lies off the sites, or shares one. An atom of C (3.8 Å from the guest) lies off the sites, or shares one.", "guest's nearest atoms' distances, Å": {"C": [2.4, 3.04, 3.1, 3.1, 3.1, 3.1], "Ta": [2.49, 2.49, 2.54, 2.54, 2.64, 2.64]}, "guest's Bader charge, e": -0.7, "guest's Bader volume, Å³": 16.2, "quanta of the guest's vibrations, meV": [29, 31, 33], "relaxation volume, Å³": 26.0, "strain energy of the fixed cell, eV": 0.5, "atoms around the guest (x y z from it, Å)": "C 1.70 -1.70 0.00; Ta -2.49 -0.07 0.00; Ta 0.07 2.49 0.00; Ta 0.09 -0.09 2.53; Ta 0.09 -0.09 -2.53; Ta -0.11 -2.64 0.00; Ta 2.64 0.11 0.00; C -2.15 2.15 0.00; C 0.09 2.15 2.23; C -2.15 -0.09 -2.23; C 0.09 2.15 -2.23; C -2.15 -0.09 2.23; C 2.31 2.21 0.00; C -2.21 -2.31 0.00; C 0.05 -2.32 -2.25; C 2.32 -0.05 2.25; C 2.32 -0.05 -2.25; C 0.05 -2.32 2.25"}, "the highest saddle for travel in all three dimensions, in r²SCAN": {"on a hop in which": "the guest moves 1.5 Å and an atom of C moves 1.15 Å", "form": "The guest lies 1.47 Å from the nearest site, which is one of C.", "guest's nearest atoms' distances, Å": {"C": [2.0, 2.35, 2.35, 2.35], "Ta": [2.32, 2.32, 2.32, 2.54]}, "guest's Bader charge, e": -0.34, "guest's Bader volume, Å³": 13.2, "quanta of the guest's vibrations across the path, meV": [42, 42], "relaxation volume, Å³": 28.4, "strain energy of the fixed cell, eV": 0.6, "atoms around the guest (x y z from it, Å)": "C 1.15 1.15 1.15; Ta -1.75 1.08 1.08; Ta 1.08 -1.75 1.08; Ta 1.08 1.08 -1.75; C 0.93 -1.53 -1.53; C -1.53 0.93 -1.53; C -1.53 -1.53 0.93; Ta -1.47 -1.47 -1.47; Ta 0.89 0.89 3.18; Ta 0.89 3.18 0.89; Ta 3.18 0.89 0.89"}, "path": {"about": "These hops can be repeated without end, with any steps between forms that differ by under 0.35 Å, which are taken to have no barrier and aren't listed. Energies here are r²SCAN's with the quicker settings, which can be 0.1 eV or more off, over form A, which is the lowest. A form with no energy wasn't fully relaxed in DFT, and its shape may be a learned potential's.", "forms": {"A": {"energy, eV": 0.0, "form": "The guest is on a site of C, 0.12 Å from its centre. Site with no atom of its own within 0.7 Å: C (3.3 Å from the guest). An atom of C (2.4 Å from the guest) lies off the sites, or shares one. An atom of C (3.8 Å from the guest) lies off the sites, or shares one.", "guest's nearest atoms' distances, Å": {"C": [2.4, 3.04, 3.1, 3.1, 3.1, 3.1], "Ta": [2.49, 2.49, 2.54, 2.54, 2.64, 2.64]}}, "B": {"energy, eV": null, "form": "The guest is on a site of C, 0.27 Å from its centre. An atom of C (2.4 Å from the guest) lies off the sites, or shares one.", "guest's nearest atoms' distances, Å": {"Ta": [2.44, 2.44, 2.48, 2.57, 2.69, 2.69], "C": [2.44, 2.91, 2.97, 2.97, 3.05, 3.06]}}, "C": {"energy, eV": null, "form": "The guest is on a site of C, 0.26 Å from its centre. An atom of C (2.5 Å from the guest) lies off the sites, or shares one.", "guest's nearest atoms' distances, Å": {"C": [2.47, 2.94, 2.94, 2.95, 3.06, 3.07, 3.17, 3.17, 3.19, 3.19], "Ta": [2.47, 2.47, 2.5, 2.55, 2.7, 2.71]}}, "D": {"energy, eV": null, "form": "The guest is on a site of C, 0.43 Å from its centre. An atom of C (1.9 Å from the guest) lies off the sites, or shares one.", "guest's nearest atoms' distances, Å": {"C": [1.86]}}, "E": {"energy, eV": null, "form": "The guest lies 1.92 Å from the nearest site, which is one of Ta.", "guest's nearest atoms' distances, Å": {"C": [2.21, 2.21, 2.21, 2.22], "Ta": [2.33, 2.34, 2.34, 2.34]}}}, "hops": [{"from": "A", "to": "B", "top, eV": null, "note": "No saddle was shown to join these forms. The path is a learned potential's or a straight one, which DFT checked only by single points."}, {"from": "C", "to": "D", "top, eV": null, "note": "No saddle was shown to join these forms. The path is a learned potential's or a straight one, which DFT checked only by single points."}, {"from": "D", "to": "E", "in which": "the guest moves 1.5 Å and an atom of C moves 1.15 Å", "top, eV": 4.6}, {"from": "E", "to": "D", "in which": "the guest moves 1.5 Å and an atom of C moves 1.15 Å", "top, eV": 4.6}, {"from": "D", "to": "C", "top, eV": null, "note": "No saddle was shown to join these forms. The path is a learned potential's or a straight one, which DFT checked only by single points."}, {"from": "B", "to": "A", "top, eV": null, "note": "No saddle was shown to join these forms. The path is a learned potential's or a straight one, which DFT checked only by single points."}]}, "notes_on_the_results": {"doubts": ["The fixed cell holds 0.50 eV of strain with the lowest interstitial, and in a larger one its energy would probably be lower by half of that or more.", "The fixed cell holds 0.60 eV of strain with the highest saddle, and in a larger one its energy would probably be lower by half of that or more.", "So high a barrier has many rival paths, and may be too high."]}, "run_times": ["a perfect crystal, relaxed in r²SCAN in VASP, 4 runs (1 to 2 atoms): 60 to 200 s each on 32 vCPUs (AMD EPYC).", "a perfect crystal, relaxed in PBEsol in VASP, 3 runs (1 to 2 atoms): 45 to 65 s each on 32 vCPUs (AMD EPYC, Intel Xeon).", "a perfect crystal, relaxed in RPBE in VASP, 3 runs (1 to 2 atoms): 35 to 79 s each on 32 vCPUs (AMD EPYC, Intel Xeon).", "a perfect crystal, relaxed in r²SCAN+rVV10 in VASP, 3 runs (1 to 2 atoms): 43 to 73 s each on 32 vCPUs (AMD EPYC).", "a reference gas, relaxed in r²SCAN in VASP, with its vibrations, 3 runs (2 atoms): 171 to 225 s each on 16 vCPUs (AMD EPYC).", "a reference gas, relaxed in PBEsol in VASP, with its vibrations, 3 runs (2 atoms): 78 to 195 s each on 16 vCPUs (AMD EPYC).", "a reference gas, relaxed in RPBE in VASP, with its vibrations, 3 runs (2 atoms): 80 to 177 s each on 16 vCPUs (AMD EPYC).", "a reference gas, relaxed in r²SCAN+rVV10 in VASP, with its vibrations, 3 runs (2 atoms): 389 to 766 s each on 16 vCPUs (AMD EPYC).", "single points in r²SCAN and r²SCAN+rVV10 in VASP, with Bader charges by critic2, and r²SCAN's levels on the fine mesh, 3 runs (128 to 129 atoms): 4,672 to 10,037 s each on 32 vCPUs (AMD EPYC, Intel Xeon).", "a PBEsol single point in VASP, on the coarse mesh, 3 runs (128 to 129 atoms): 754 to 874 s each on 16 vCPUs (AMD EPYC).", "a RPBE single point in VASP, on the coarse mesh, 3 runs (128 to 129 atoms): 1,024 to 1,526 s each on 16 vCPUs (AMD EPYC, Intel Xeon).", "a search for forms and paths with the learned potential PET-OMat-S 1.0, which only proposes structures (129 atoms): 1,896 s on 8 vCPUs (AMD EPYC).", "a search for forms and paths with the learned potential PET-MAD-S 1.6, which only proposes structures (129 atoms): 4,179 s on 8 vCPUs (Intel Xeon).", "the choice of the next runs, with any further paths from the learned potential PET-OMat-S 1.0, 6 runs: 7 to 28 s each on 4 vCPUs (AMD EPYC).", "a r²SCAN single point in VASP, to screen a proposed structure, 45 runs (129 atoms): 508 to 1,745 s each on 16 vCPUs (AMD EPYC, Intel Xeon).", "a r²SCAN relaxation in VASP, with the guest's force constants, 3 runs (129 atoms): 1,726 to 5,627 s each on 32 vCPUs (AMD EPYC).", "a r²SCAN search for a saddle in VASP, with the guest's force constants and a descent to its ends, 2 runs (129 atoms): 6,071 to 11,654 s each on 32 vCPUs (AMD EPYC).", "PBEsol single points in VASP, with and without spin, 2 runs (129 atoms): 3,365 to 3,441 s each on 16 vCPUs (AMD EPYC)."]}